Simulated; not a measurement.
{"formula": "LuBiRu2O7", "space_group": "Imma", "property": "magnetic ground state among collinear orders", "method": {"name": "r²SCAN", "program": "dft", "known_error": "On insulators without a U in our tests, it told rightly whether a magnet has a net moment or is an antiferromagnet in 124 of 135, missed measured ordered moments by 0.4 μB on average, and gave an order to 9 of 22 that really have none. Its competing phases and elements may have used any of our builds. Put on one zero, their energies agreed within 0.13 meV per atom in nine of ten, but about one magnetic run in fifty ended in another state."}, "notes": ["The moments are spins alone, and a site's is that within a sphere whose radius is about 0.4 of its atom's shortest bond. That holds only a third to three quarters of a 4d or 5d ion's spin.", "A label such as Ru1 counts that element's sites, in the structure's order.", "The values with spin–orbit coupling rest on a further run, with no atom moved and the spins started along c. All the others leave it out.", "The ground state's band edges weren't searched for again with spin–orbit coupling, so its gap with that may be too wide. The ground state's two gaps alone don't show whether spin–orbit coupling has inverted the bands.", "The magnetic orders were compared without spin–orbit coupling, which is strong on Ru, and can change which is lowest."], "caution": "Some of these results are doubtful; see the notes after them.", "values": {"magnetic_order": "antiferromagnetic", "kind_of_order_is_decided_in_this_method": true, "net_moment_μB_per_formula_unit": 0.0, "site_moments_μB": {"Ru1": [1.05, -1.05], "Ru2": [1.11, -1.11], "O4": [0.06, -0.06, 0.0]}, "with_spin_orbit": {"sizes_of_spin_moments_μB": {"Ru": 1.06}}, "without_it_on_the_same_k_points": {"sizes_of_spin_moments_μB": {"Ru": 1.08}}, "list_of_orders": [{"order": "spins opposed in half of the Ru2–Ru2 pairs at 3.57 Å, 3/4 of the Ru1–Ru2 pairs at 3.61 Å, half of the Ru1–Ru1 pairs at 3.63 Å and half at 6.24 Å", "energy_meV_per_magnetic_atom": -75}, {"order": "the ground state's order (spins opposed in all of the Ru2–Ru2 pairs at 3.57 Å, half of the Ru1–Ru2 pairs at 3.61 Å, all of the Ru1–Ru1 pairs at 3.63 Å and none at 6.24 Å)", "energy_meV_per_magnetic_atom": -73}, {"order": "spins opposed in all of the Ru2–Ru2 pairs at 3.57 Å, half of the Ru1–Ru2 pairs at 3.61 Å, all of the Ru1–Ru1 pairs at 3.63 Å and all at 6.24 Å", "energy_meV_per_magnetic_atom": -70}, {"order": "parallel spins", "energy_meV_per_magnetic_atom": 0}]}, "structure": {"cell": {"a": 7.183, "b": 7.225, "c": 10.22}, "sites": [["Lu", "4a", 0, 0, 0], ["Bi", "4c", 0.25, 0.25, 0.25], ["Ru", "4b", 0, 0, 0.5], ["Ru", "4d", 0.25, 0.25, 0.75], ["O", "4e", 0, 0.25, 0.1136], ["O", "4e", 0, 0.25, 0.4206], ["O", "4e", 0, 0.25, 0.8345], ["O", "16j", 0.2132, 0.0436, 0.6222]], "relaxed_in": "r²SCAN", "starting_structure": "a guess, made by putting other elements into another crystal's structure, and relaxing or resizing it with learned potentials"}, "ground_state": {"method": "r²SCAN", "program": "dft", "energy_above_hull_meV_per_atom": 9}, "notes_on_the_results": {"notes": ["By their coarse meshes of k-points, the list's energies can be several meV off.", "Spins are opposed in all of the Ru2–Ru2 pairs at 3.59 Å and in half of the Ru1–Ru2 pairs at 3.61 Å. The spins form (111) layers 1.1 Å apart, two up and two down.", "This is the lowest state found from 12 collinear starts. The list's distances and energies, per Ru, are from rougher runs with fewer k-points, on the structure relaxed from parallel spins. With the two compared states relaxed and with the full k-points, this state lies 88 meV per Ru below parallel spins. The order that is lowest in the list ends 4.2 meV per Ru above this one. The list leaves out further states, from −69 up.", "In its magnetic order, a distortion shifts atoms by up to 0.09 Å, which is averaged out in the structure that is given. Before that averaging, Ru2 has 6 O (2 at 1.98, 2 at 1.99 and 2 at 2.02 Å); Ru1 has 6 O (4 at 1.98 and 2 at 2.02 Å).", "Without a U, the gap in r²SCAN of a compound with moments on an open d shell can be several times too narrow."]}}